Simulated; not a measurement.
{"series": "Adsorption of ammonia and the primary amines, RNH2, on amorphous Si₃N₄ with 4.3 NH₂ and 4.3 NH per nm²", "what_changes": "the group R", "about": "These values are gathered from the members' own records, and the series may have further members that aren't given here. A pair of members is compared in the methods that have both. The methods disagree on it if two put it in opposite orders, each by more than any stated margin, and it's otherwise too close to tell if one is within that margin. Signs are counted likewise. A percentage is null where the mean size is within the margin. Agreement between methods doesn't show that they're right.", "quantities": [{"quantity": "adsorption energy, in eV", "methods_and_checks": ["Plane-wave PAW DFT, with one adsorbate in a periodic slab's cell. A learned potential proposed the poses, r²SCAN+rVV10 relaxed the best, and the other functionals took its lowest structure, which they relaxed again on metals and left as it was elsewhere, so another form may be lower in them. Each value is for the lowest structure found in which the adsorbate stays whole, counted from the clean slab and the free adsorbate, and is negative for binding. A member that reacted in every start, or in effect in its lowest structure, is missing. Reactions weren't searched for and no barrier was calculated, so a member with no remark on a lower product may be only metastable too. Members can also differ in their cell, as each one's coverage shows, and unlike surfaces in their slab's thickness and in how fully they're ended."], "members": [{"member": "NH3", "note": "0.9 per nm²; N bonded to the surface's Si at 2.05 Å, hydrogen-bonded; counted from a metastable form of the clean slab; its class is unchecked against measurements", "r²SCAN+rVV10": -0.61, "rev-vdW-DF2": -0.54, "RPBE-D3": -0.53, "HSE06-D3": -0.57, "ωB97M-V": -0.54}, {"member": "BuNH2", "note": "0.9 per nm²; N bonded to the surface's Si at 1.89 Å, hydrogen-bonded, with 2 Si–N bonds of the slab opened; counted from a metastable form of the clean slab; its class is unchecked against measurements", "r²SCAN+rVV10": -1.02, "rev-vdW-DF2": -0.95, "RPBE-D3": -1.07, "HSE06-D3": -0.92, "ωB97M-V": -0.91}, {"member": "aniline", "note": "0.9 per nm²; hydrogen-bonded; counted from a metastable form of the clean slab; its class is unchecked against measurements", "r²SCAN+rVV10": -0.89, "rev-vdW-DF2": -0.81, "RPBE-D3": -0.92, "HSE06-D3": -0.97, "ωB97M-V": -0.92}], "agreement": {"margin": 0.05, "all methods": {"on_each_member's_sign": {"agree": 3, "disagree": 0}, "on_each_pair's_order": {"agree": 2, "disagree": 0, "too_close_to_tell": 1}}, "rev-vdW-DF2 against r²SCAN+rVV10": {"on_each_member's_sign": {"agree": 3, "disagree": 0}, "on_each_pair's_order": {"agree": 3, "disagree": 0}, "mean_difference": 0.0733, "mean_absolute_difference_as_percent_of_the_mean_size": 8.7, "mean_absolute_difference_in_changes_between_members_as_percent_of_their_mean_size": 2.4}, "RPBE-D3 against r²SCAN+rVV10": {"on_each_member's_sign": {"agree": 3, "disagree": 0}, "on_each_pair's_order": {"agree": 3, "disagree": 0}, "mean_difference": 0.0, "mean_absolute_difference_as_percent_of_the_mean_size": 6.3, "mean_absolute_difference_in_changes_between_members_as_percent_of_their_mean_size": 31.7}, "HSE06-D3 against r²SCAN+rVV10": {"on_each_member's_sign": {"agree": 3, "disagree": 0}, "on_each_pair's_order": {"agree": 2, "disagree": 0, "too_close_to_tell": 1}, "mean_difference": 0.02, "mean_absolute_difference_as_percent_of_the_mean_size": 8.7, "mean_absolute_difference_in_changes_between_members_as_percent_of_their_mean_size": 43.9}, "ωB97M-V against r²SCAN+rVV10": {"on_each_member's_sign": {"agree": 3, "disagree": 0}, "on_each_pair's_order": {"agree": 2, "disagree": 0, "too_close_to_tell": 1}, "mean_difference": 0.05, "mean_absolute_difference_as_percent_of_the_mean_size": 8.3, "mean_absolute_difference_in_changes_between_members_as_percent_of_their_mean_size": 34.1}}}]}